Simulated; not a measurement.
{"film": "amorphous In–Ga–Zn oxide (In:Ga:Zn = 1:3:6)", "defect": "an oxygen vacancy", "series": "Oxygen vacancies in amorphous In–Ga–Zn oxide (In:Ga:Zn = 1:3:6), from site to site", "method": "Plane-wave PAW DFT in our DFT code, at the one k-point (¼, ¼, ¼) and at the film's own fixed lattice. r²SCAN found the structures, with the middle of a smooth cutoff at 330 eV in the searches and then at 540 eV. HSE06, DD-PBE0 and HISS are single points at those structures, at 510 eV. DD-PBE0 has 1/ε∞ = 0.288 of exact exchange, by the film's calculated ε∞, and HISS is a double range-separated hybrid. An even number of electrons was relaxed without spin, and then tested for a lower magnetic state in r²SCAN, but in the hybrids only at saddles with a narrow gap. \"HSE06, relaxed\" is no single point, but has each structure converged again in HSE06. At each charge DFT relaxed starting structures about the site, and for a full shell that stayed there a learned potential proposed more. The lowest form at the site was taken, which needn't be the lowest in the cell. Where hops were searched, it then settled, step by step, into any lower minimum that it reaches with its electrons kept, either over less than 0.2 eV or, if that minimum is no hop away, by a way no higher than its lowest hop. Values are for the settled form unless they say otherwise. A vacancy lies at that O site of the perfect film which is left over when all O are matched to those by the least movement, so it can move while trapped electrons stay on some of the same metals. An ionised one often settles at another site, and its main level then includes that move. Annealing, which wasn't done, would let an ionised one find lower sites and the glass close up further about it, and so raise its levels. A hop moves an O or H by over 1.5 Å to another site, or changes what an H is bonded to. It keeps any trapped electrons at every minimum and saddle on its way, and in r²SCAN has a barrier back of at least 0.15 eV. Its barrier is r²SCAN's highest saddle over the start, with no zero-point energy or correction for images. Where it has several, those within 0.1 eV of that one were tested too, and some lower ones, as where its prefactor is large. Its rate adds the waiting time over any of them that lengthens the wait by a quarter or more in some method. An untested one may still be the slowest. A rate is along that one way, and counts no time in any minimum but the start. A hop's end may fall further. A single hop may be undone, so these aren't the activation energies of diffusion. Climbing-image nudged elastic bands (NEBs) ran towards the likeliest neighbouring minima. A saddle was sought at each hump, and any that converged was relaxed down both sides, until saddles, or NEBs with no hump, joined the two ends, or a few rounds had run. The lowest hops found are given, with each sort of end in turn. Rates are from harmonic transition-state theory with quantum modes and no thermal expansion, times Skodje and Truhlar's tunnelling factor for a parabolic barrier. A prefactor is one saddle's rate divided by exp(−barrier/kT), so it includes the zero-point energy, which the barrier leaves out. Every method's rate has r²SCAN's prefactor, in which any other mode within 15 cm⁻¹ of zero counts as 15. The modes are the whole cell's, at the lower cutoff. Structures and charges are r²SCAN's. In, Ga and Zn count as bonded to O within 2.65, 2.35 and 2.5 Å, and to H within 2.45, 2.2 and 2.25. A bond to O is broken or made if it passes that by 0.15 Å on both sides. Coordinates are in Å from the O, the vacant site, the H or the middle of two H.", "film's_making": "The film is modelled by 8 cubic, periodic and stoichiometric cells of 154 atoms, with no surface and no hydrogen of their own. A learned potential cooled each from a melt, at 10 K/ps from 1,900 to 700 K, at no pressure. r²SCAN relaxed the cells to zero pressure, though a cube keeps a shear stress of about 1 GPa, and aged them: it put a vacancy (neutral, and +2) or a proton at each O, or a hydride beside each metal atom, relaxed, undid that and relaxed again, and kept any form that was over 0.04 eV lower with no O–O or metal–metal bond. A wider search can still find lower ones. A sputtered or ALD film isn't made so, and its structure may differ.", "known_errors": "At 34 sites r²SCAN's search was repeated with twice the effort and another seed. Of their 50 lowest barriers, 37 stayed within 0.05 eV. The rest moved by a median of 24%, and three several-fold, mostly as the defect began in another form. At the full cutoff and with opposite finite differences, 12 hops' r²SCAN prefactors moved by 0.08 of a decade (root mean square; 20%), but the harmonic approximation itself wasn't tested. Converged again in cells eight times as large, in r²SCAN at the lower cutoff, 61 barriers moved by 0.10 eV (root mean square; 12% of their mean), and most where the defect rearranges the film widely. Nine more had saddles whose filled level lay over r²SCAN's conduction edge or within 0.3 eV of it, and at least four of those ionised. Even with their electrons kept at the defect, the nine fell by 25% on average (17% in HSE06 at those structures), and two by over 75%. At the same structures, 31 r²SCAN barriers differed in VASP by 0.05 eV (root mean square; 6%). Against the RPA at the same structures, 36 barriers of defects with H were on average 12% lower in r²SCAN, and 7 to 8% in HSE06 and DD-PBE0, while HISS's scattered by 12%. For 24 of bare vacancies, the root mean square difference was 5% in HSE06 and DD-PBE0, 10% in r²SCAN and 14% in HISS. ", "lab_check": "We found no measured barrier or rate that is known to be this defect's, so these values are unchecked. Models of films' anneals and transistors' drift that were built on like calculations have missed their tests against measurements.", "cell": {"atoms": "In7 Ga21 Zn42 O84", "side_Å": 12.53, "film's_density_g/cm³": 5.44}, "site": "cell 1, site 99 (Zn4), an O that was chosen at random, apart from its cell's others", "charges": [{"charge": "+2", "start": {"vacant_O_site_in_the_perfect_film": {"its_metals_(and_how_many_O_each_has)": "Zn at 1.95 Å (4 O), Zn at 1.96 Å (5 O), Zn at 1.99 Å (4 O), Zn at 2.01 Å (4 O)", "Bader_charge_e": -1.3, "electron's_potential_energy_over_the_mean_at_O_eV": 0.07}}, "search": "13 relaxations at neighbouring places, 17 NEBs and 21 saddles", "hops": [{"hop": "the vacancy moves", "saddles_on_the_way": 1, "film's_change": {"furthest_move": "O by 2.68 Å", "move_over_0.5_Å": "2 O and 2 Zn", "bonds_broken": "4 Zn–O", "bonds_made": "2 Zn–O"}, "saddle": {"its_unstable_mode_moves_most": "O", "moving_O's_metals": "Zn at 1.84 Å (4 O), Zn at 1.87 Å (3 O), Zn at 1.96 Å (4 O)", "atoms_within_3.5_Å_of_the_moving_O_xyz": "O 0.00 0.00 0.00; Zn -0.40 -1.79 -0.12; Zn 1.00 1.14 1.08; Zn -1.19 0.91 -1.26; O 0.44 1.78 -1.89; Zn 1.78 0.54 -2.05; O -0.06 -2.50 1.63; O 1.70 0.00 2.49; Zn -2.73 0.50 1.36; O -2.71 1.66 -0.27; O -2.12 -0.25 -2.51; O -1.60 0.03 2.95; O 1.58 2.87 0.83; O -0.16 -2.99 -1.58; In 0.06 -1.12 3.25", "imaginary_wavenumber_cm⁻¹": 129}, "end": {"metals_about_the_emptied_site": "Zn4"}, "end_over_the_start_eV": {"r²SCAN": -0.73, "HSE06": -0.81, "DD-PBE0": -0.85, "HISS": -0.98, "HSE06, relaxed": -0.81}, "barrier_eV": {"r²SCAN": 0.45, "HSE06": 0.44, "DD-PBE0": 0.44, "HISS": 0.43, "HSE06, relaxed": 0.44}, "barrier's_range_across_methods": {"eV": 0.02, "percent_of_their_mean": 5}, "zero-point_change_eV": 0.0, "rates": {"100 °C": {"prefactor_THz": 8.2, "log10_of_the_rate_per_second": {"r²SCAN": 6.8, "HSE06": 7.0, "DD-PBE0": 7.0, "HISS": 7.1, "HSE06, relaxed": 7.0}, "range_in_decades": 0.3}, "250 °C": {"prefactor_THz": 8.8, "log10_of_the_rate_per_second": {"r²SCAN": 8.6, "HSE06": 8.7, "DD-PBE0": 8.7, "HISS": 8.8, "HSE06, relaxed": 8.7}, "range_in_decades": 0.2}, "400 °C": {"prefactor_THz": 9.0, "log10_of_the_rate_per_second": {"r²SCAN": 9.6, "HSE06": 9.7, "DD-PBE0": 9.7, "HISS": 9.8, "HSE06, relaxed": 9.7}, "range_in_decades": 0.2}}}, {"hop": "the vacancy moves", "saddles_on_the_way": 1, "film's_change": {"furthest_move": "O by 2.56 Å", "move_over_0.5_Å": "1 O, 2 Zn and 1 In", "bonds_broken": "2 In–O and 1 Zn–O", "bonds_made": "1 Ga–O and 2 Zn–O"}, "saddle": {"its_unstable_mode_moves_most": "O", "moving_O's_metals": "Zn at 1.90 Å (4 O), Zn at 1.96 Å (4 O), Zn at 2.06 Å (4 O), In at 2.60 Å (5 O)", "atoms_within_3.5_Å_of_the_moving_O_xyz": "O 0.00 0.00 0.00; Zn 1.89 -0.17 0.03; Zn -0.75 1.72 -0.54; Zn -1.44 -1.00 -1.07; O -2.40 0.64 -0.58; In -1.56 -0.69 1.97; O -1.60 -2.13 0.50; O 2.04 -1.84 1.06; O 2.49 1.46 0.89; In 0.36 -3.09 1.02; O 0.02 3.38 -0.27; O -1.04 1.79 -2.70; Zn 0.44 0.85 -3.26; O 3.01 -1.06 -1.41", "imaginary_wavenumber_cm⁻¹": 102}, "end": {"metals_about_the_emptied_site": "In2Zn2"}, "end_over_the_start_eV": {"r²SCAN": -0.94, "HSE06": -1.06, "DD-PBE0": -1.12, "HISS": -1.24, "HSE06, relaxed": -1.07}, "barrier_eV": {"r²SCAN": 0.51, "HSE06": 0.45, "DD-PBE0": 0.42, "HISS": 0.35, "HSE06, relaxed": 0.45}, "barrier's_range_across_methods": {"eV": 0.16, "percent_of_their_mean": 37}, "zero-point_change_eV": 0.03, "rates": {"100 °C": {"prefactor_THz": 2.2, "log10_of_the_rate_per_second": {"r²SCAN": 5.4, "HSE06": 6.3, "DD-PBE0": 6.7, "HISS": 7.6, "HSE06, relaxed": 6.3}, "range_in_decades": 2.2}, "250 °C": {"prefactor_THz": 2.8, "log10_of_the_rate_per_second": {"r²SCAN": 7.5, "HSE06": 8.1, "DD-PBE0": 8.4, "HISS": 9.0, "HSE06, relaxed": 8.2}, "range_in_decades": 1.5}, "400 °C": {"prefactor_THz": 3.1, "log10_of_the_rate_per_second": {"r²SCAN": 8.7, "HSE06": 9.1, "DD-PBE0": 9.3, "HISS": 9.8, "HSE06, relaxed": 9.2}, "range_in_decades": 1.2}}}, {"hop": "the vacancy moves", "saddles_on_the_way": 2, "film's_change": {"furthest_move": "O by 1.92 Å", "move_over_0.5_Å": "3 O, 1 Ga and 2 Zn", "bonds_broken": "1 Ga–O and 4 Zn–O", "bonds_made": "1 Ga–O and 3 Zn–O"}, "saddle": {"its_unstable_mode_moves_most": "O", "moving_O's_metals": "Zn at 1.84 Å (4 O), In at 2.06 Å (6 O), Ga at 2.16 Å (5 O), Zn at 2.27 Å (5 O)", "atoms_within_3.5_Å_of_the_moving_O_xyz": "O 0.00 0.00 0.00; Zn 0.05 1.82 -0.27; In -1.61 -1.19 0.50; Ga 1.94 -0.33 -0.88; Zn -0.28 -0.56 -2.18; O 1.10 0.96 -2.02; O 1.16 -2.01 -1.30; O -1.57 -1.89 -1.48; O 2.80 0.62 0.43; O -0.41 -2.45 1.68; O -1.74 2.51 0.83; O -2.04 -0.16 2.45; Ga 2.55 0.59 2.21; O 1.09 1.55 2.89; O -3.49 -0.01 -0.01", "imaginary_wavenumber_cm⁻¹": 63}, "end": {"metals_about_the_emptied_site": "InGaZn"}, "end_over_the_start_eV": {"r²SCAN": 0.06, "HSE06": 0.01, "DD-PBE0": 0.0, "HISS": -0.06, "HSE06, relaxed": 0.01}, "barrier_eV": {"r²SCAN": 0.68, "HSE06": 0.71, "DD-PBE0": 0.73, "HISS": 0.84, "HSE06, relaxed": 0.71}, "barrier's_range_across_methods": {"eV": 0.15, "percent_of_their_mean": 21}, "zero-point_change_eV": -0.04, "other_saddles_that_slow_it": [{"over_r²SCAN's_highest_eV": {"r²SCAN": -0.04, "HSE06": -0.02, "DD-PBE0": 0.0, "HISS": 0.05}, "imaginary_wavenumber_cm⁻¹": 101, "zero-point_change_eV": -0.05, "prefactor_THz": {"100 °C": 11.0, "250 °C": 9.0, "400 °C": 8.2}}], "rates": {"100 °C": {"prefactor_THz": 13.0, "log10_of_the_rate_per_second": {"r²SCAN": 3.8, "HSE06": 3.3, "DD-PBE0": 2.9, "HISS": 1.1, "HSE06, relaxed": 3.3}, "range_in_decades": 2.7}, "250 °C": {"prefactor_THz": 11.0, "log10_of_the_rate_per_second": {"r²SCAN": 6.3, "HSE06": 6.0, "DD-PBE0": 5.7, "HISS": 4.4, "HSE06, relaxed": 5.9}, "range_in_decades": 1.9}, "400 °C": {"prefactor_THz": 11.0, "log10_of_the_rate_per_second": {"r²SCAN": 7.7, "HSE06": 7.4, "DD-PBE0": 7.2, "HISS": 6.2, "HSE06, relaxed": 7.4}, "range_in_decades": 1.5}}, "notes": ["Its rates count the other saddle given too, while the barrier and the prefactor beside them are those of r²SCAN's highest alone. A height over it is from single points at both saddles, as the search left them, with spin tested only at a narrow gap. Relaxed HSE06 takes HSE06's."]}]}, {"charge": "0", "start": {"vacant_O_site_in_the_perfect_film": {"its_metals_(and_how_many_O_each_has)": "Zn at 1.95 Å (4 O), Zn at 1.96 Å (5 O), Zn at 1.99 Å (4 O), Zn at 2.01 Å (4 O)", "Bader_charge_e": -1.3, "electron's_potential_energy_over_the_mean_at_O_eV": 0.07}, "trapped_electrons": {"of_the_highest_filled_level": "Zn with 3 O has 11% (and gains 0.38 e), Zn with 3 O has 10% (and gains 0.37 e), Zn with 3 O has 9% (and gains 0.33 e), Zn with 4 O has 7% (and gains 0.19 e)", "closest_of_those_metals": "Zn–Zn at 2.62 Å, against 3.15 in the perfect film"}}, "search": "14 relaxations at neighbouring places, 11 NEBs and 12 saddles", "ionising": "It can give electrons to the conduction band. In r²SCAN the lowest such way found has its top 1.49 eV over the start. That is only an upper bound, and has no rate, since the band lies well over its true edge at this k-point.", "hops": [{"hop": "the vacancy moves", "saddles_on_the_way": 1, "at_the_highest": "a rearrangement on the way", "film's_change": {"furthest_move": "O by 2.93 Å", "move_over_0.5_Å": "2 O and 1 Zn", "bonds_broken": "3 In–O and 1 Zn–O", "bonds_made": "1 In–O and 3 Zn–O"}, "saddle": {"its_unstable_mode_moves_most": "In", "moving_O's_metals": "Zn at 1.98 Å (4 O), In at 2.17 Å (6 O), In at 2.24 Å (4 O), In at 2.40 Å (6 O)", "atoms_within_3.5_Å_of_the_moving_O_xyz": "O 0.00 0.00 0.00; Zn 0.96 -1.70 0.34; In 1.64 0.80 -1.17; In -0.45 0.23 2.18; In -1.36 -1.07 -1.66; O 0.10 -0.07 -2.87; O -0.18 -2.75 -0.85; O 2.72 -0.99 -0.40; O -2.17 2.18 -0.16; O 1.01 2.89 -1.40; Zn -0.73 3.21 -0.69", "imaginary_wavenumber_cm⁻¹": 71}, "end": {"trapped_electrons": {"of_the_highest_filled_level": "In with 3 O has 29% (and gains 0.87 e), Zn with 4 O has 9% (and gains 0.12 e)", "closest_of_those_metals": "In–Zn at 2.77 Å, against 3.23 in the perfect film"}, "metals_about_the_emptied_site": "In2Zn"}, "end_over_the_start_eV": {"r²SCAN": -0.99, "HSE06": -1.13, "DD-PBE0": -1.19, "HISS": -1.32, "HSE06, relaxed": -1.12}, "barrier_eV": {"r²SCAN": 0.86, "HSE06": 1.06, "DD-PBE0": 1.18, "HISS": 1.39, "HSE06, relaxed": 1.1}, "barrier's_range_across_methods": {"eV": 0.53, "percent_of_their_mean": 47}, "zero-point_change_eV": -0.03, "rates": {"100 °C": {"prefactor_THz": 20.0, "log10_of_the_rate_per_second": {"HSE06": -1.0, "DD-PBE0": -2.6, "HISS": -5.5}, "range_in_decades": 4.5}, "250 °C": {"prefactor_THz": 18.0, "log10_of_the_rate_per_second": {"HSE06": 3.1, "DD-PBE0": 1.9, "HISS": -0.1}, "range_in_decades": 3.2}, "400 °C": {"prefactor_THz": 17.0, "log10_of_the_rate_per_second": {"HSE06": 5.3, "DD-PBE0": 4.4, "HISS": 2.8}, "range_in_decades": 2.5}}, "notes": ["At the saddle, in r²SCAN and relaxed HSE06, the highest filled level lies over the conduction edge or within 0.3 eV of it, so in a larger cell the band may take its electrons.", "At the saddle, the program warns of gap_may_close in relaxed HSE06."]}]}], "note_on_the_runs": "A run of rough relaxations has up to four, with the time of all and the steps of the longest.", "run_times": ["rough r²SCAN relaxations of a search, in our DFT code, 8 runs (153 atoms): 77 to 280 s each on 8 vCPUs (AMD EPYC).", "rough r²SCAN bands, with their saddles and descents, in our DFT code, 28 runs (153 atoms): 89 to 892 s each on 8 vCPUs (AMD EPYC, Intel Xeon).", "r²SCAN saddle search and single point, in our DFT code, 5 runs (153 atoms): 162 to 279 s each on 8 vCPUs (AMD EPYC).", "single points in HSE06, DD-PBE0, HISS, with the search for lower states, in our DFT code, 8 runs (153 atoms): 34 to 99 s each on one H200.", "HSE06 saddle search and single point, in our DFT code, 4 runs (153 atoms): 22 to 28 s each on one H200.", "r²SCAN relaxation and single point, in our DFT code, 4 runs (153 atoms): 110 to 183 s each on 8 vCPUs (AMD EPYC).", "HSE06 relaxation and single point, in our DFT code, 4 runs (153 atoms): 18 to 20 s each on one H200.", "the whole cell's rough r²SCAN force constants, by finite differences, in our DFT code, 6 runs (153 atoms): 132 to 145 s each on one H200.", "the whole cell's rough r²SCAN force constants, by finite differences, in our DFT code (153 atoms): 165 s on one H100.", "single points in r²SCAN, HSE06, DD-PBE0, HISS, with the search for lower states, in our DFT code, 2 runs (153 atoms): 42 to 57 s each on one H100."]}